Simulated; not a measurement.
{"property": "how strain changes a point defect's energies", "host": "quartz-type GeO2", "formula": "GeO2", "defect": "Hf on a site of Ge paired with N on a site of O", "symbol": "Hf_Ge–N_O", "method": "Plane-wave PAW DFT, in a supercell of 126 sites with one k-point away from Γ, Gaussian smearing of 0.01 eV and no symmetry, at 0 K and without vibrations, dispersion or spin–orbit coupling. Each charge starts from its own lowest site, structure and spin, which a search of many sites, rebonded shapes and random moves had found in r²SCAN and HSE06, without strain and with an older build. HSE06 relaxed the atoms to 0.005 eV/Å without strain, and to 0.01 at each strain of the series. DD-r²SCAN and r²SCAN each moved the atoms again, without strain. Each method has its own lattice and elastic constants, and its cutoff's middle is 510 eV in HSE06, 570 eV in DD-r²SCAN and 570 eV in r²SCAN. DD-r²SCAN is a dielectric-dependent global hybrid on r²SCAN, whose 33.9% of exact exchange is the inverse of r²SCAN's optical permittivity. Each relaxed cell was searched for lower electronic states, with an open shell's net spin held. A strained one starts from the unstrained structure and magnetic order, so another form may come lower under strain. Dipoles come from the stress less the perfect supercell's, averaged over the defect's own symmetry. Charged formation energies have Kumagai and Oba's correction, with r²SCAN's static permittivity and its slope in the strain. Their dipoles take the band edge's own slope, in place of the program's estimated offset.", "known_error": "Against measurements, and as a share of their mean size, HSE06 missed the volumes of 12 dopants in Si, Ge, GaAs and diamond by 20% on average, the pressure shifts of 16 levels in Si, Ge, GaAs and InP by 19%, and the traceless dipoles of 6 defects in Si and diamond by 26%, with every clear sign right. Most of those levels' shifts are largely the band's own. No other host was checked, and so no oxide or nitride.", "definitions": "Strain and stress are positive in tension. The conventional cell's a lies along x and its b in the plane of x and y, and tensors are listed as xx, yy, zz, yz, xz and xy. The elastic dipole is minus the formation energy's slope in the strain, with the atoms' chemical potentials fixed. The relaxation volume is that energy's slope in the pressure, where 1 Å³ is 6.24 meV/GPa. It's the crystal's change of volume at a fixed number of sites. An atom's listed neighbours are only its nearest, and may leave out bonds that are over about a tenth longer. A charged defect's values depend on where its electrons go, and have the Fermi level tied to the valence band's top unless they name the conduction band. Where a strain splits either edge, dipoles and slopes take its mean, while the series takes the highest valence state and the lowest conduction one. Under biaxial strain the crystal is a film on the named plane with a free face, and under uniaxial stress a bar along the named direction with free sides, both by linear elasticity. Slopes are for the printed orientation under each equivalent plane or direction. The series takes at each sign the one that lowers the energy most, as if the defect could turn. Each charge is oriented and turned by itself, so the difference of two charges' printed slopes needn't be a level's. The values hold only for the printed form and its copies under the host's symmetry. Any form on an unlike site or along an unlike bond wasn't strained, though it can lie close in energy and have slopes of the other sign.", "notes": ["At the charge 0: In the search this pair lay above its separated parts at every Fermi level, so it isn't bound, and would last only while they can't move.", "At the charge -1: In the search this pair lay above its separated parts at every Fermi level, so it isn't bound, and would last only while they can't move.", "By the search it can also take the charge +2, at which it wasn't strained.", "All the methods share a supercell and k-point that needn't have the host's symmetry. Where an unpaired electron has nearly equal orbitals to choose from, that can pick one or turn the dipole."], "host_crystal": {"space_group": "P3_121", "a_b_c_Å": {"HSE06": [5.066, 5.066, 5.698], "DD-r²SCAN": [4.996, 4.996, 5.633], "r²SCAN": [4.987, 4.987, 5.675]}, "volume_per_atom_Å3": {"HSE06": 14.07, "DD-r²SCAN": 13.53, "r²SCAN": 13.58}, "bulk_modulus_GPa": {"HSE06": 37, "DD-r²SCAN": 39, "r²SCAN": 40}, "elastic_constants_in_HSE06_GPa": {"C11": 62, "C12": 19, "C13": 22, "C14": -3, "C24": 3, "C33": 99, "C44": 37, "C56": -3, "C66": 22}, "band_gap_eV": {"HSE06": 5.51, "DD-r²SCAN": 7.84, "r²SCAN": 4.22}, "gap_under_pressure_meV_per_GPa": {"HSE06": 56.0, "DD-r²SCAN": 51.3, "r²SCAN": 41.7}, "dipole_to_add_per_unit_charge_for_the_conduction_band_in_HSE06_eV": [2.2, 2.2, 1.5, 0.0, 0.0, 0.0]}, "states": [{"charge": 1, "net_spin_μB": 2, "structure_in_HSE06": {"point_group_within_0.04_Å": "1", "in_words": "One N has 1 Ge at 1.91 Å and 1 Hf at 2.38 Å, and lies 0.48 Å from a site of O, which in the perfect crystal has 2 neighbours at a mean 1.74 Å. One Hf lies between the sites, with 3 O at 1.91 to 1.92 Å, 1 O at 2.30 Å and 1 N at 2.38 Å. A site of Ge, which in the perfect crystal has 4 neighbours at a mean 1.74 Å, is empty, with 1 N at 1.35 Å, 1 O at 1.92 Å and 2 O at 2.08 to 2.17 Å from its middle. The host's other largest moves are O by 0.44 Å, O by 0.38 Å, O by 0.37 Å and Ge by 0.32 Å. The largest moments, in μB, are 1.73 on N.", "nearest_atoms_Å": ["N -0.77 -0.35 -0.92", "Hf 0.78 0.35 0.75", "O 2.06 0.31 -0.66", "Ge -2.47 -0.38 -1.78", "O 0.18 -1.25 1.63", "O -0.53 1.74 0.89", "O 2.42 0.52 2.35", "O 2.40 2.93 1.25", "Ge 2.88 -0.46 -1.98"]}, "Bader_charges_and_volumes_in_HSE06": "N -0.57 e and 19.0 Å³; Hf +2.72 e and 11.7 Å³; the perfect host's Ge +2.60 e and 7.5 Å³; the perfect host's O -1.30 e and 17.3 Å³", "elastic_dipole_eV": {"HSE06": [3.1, 2.5, 2.9, -0.4, -5.8, -4.7], "DD-r²SCAN": [3.4, 2.1, 3.3, -0.3, -5.5, -4.9], "r²SCAN": [3.2, 2.1, 3.1, -0.4, -5.3, -4.4]}, "relaxation_volume_Å3": {"HSE06": 12.2, "DD-r²SCAN": 12.0, "r²SCAN": 11.0}, "relaxation_volume_with_the_Fermi_level_at_the_conduction_band_Å3": {"HSE06": 21.1, "DD-r²SCAN": 20.2, "r²SCAN": 17.7}, "slopes_of_the_formation_energy": {"meV_per_%_of_biaxial_strain": {"(0 0 1)": {"HSE06": -43, "DD-r²SCAN": -42, "r²SCAN": -39}}, "meV_per_%_of_strain_under_uniaxial_stress": {"[1 0 0]": {"HSE06": -20, "DD-r²SCAN": -23, "r²SCAN": -21}, "[1 1 0]": {"HSE06": 42, "DD-r²SCAN": 48, "r²SCAN": 42}, "[0 1 0]": {"HSE06": -71, "DD-r²SCAN": -70, "r²SCAN": -61}}}}, {"charge": 0, "net_spin_μB": 1, "structure_in_HSE06": {"point_group_within_0.04_Å": "1", "in_words": "One N has 1 Ge at 1.80 Å and 1 Hf at 2.05 Å, and lies on a site of O, which in the perfect crystal has 2 neighbours at a mean 1.74 Å. One Hf has 3 O at 1.93 Å and 1 N at 2.05 Å, and lies 0.24 Å from a site of Ge, which in the perfect crystal has 4 neighbours at a mean 1.74 Å. The host's other largest moves are O by 0.34 Å and O by 0.31 Å. The largest moments, in μB, are 0.80 on N.", "nearest_atoms_Å": ["N -0.51 -0.45 -0.78", "Hf 0.55 0.41 0.75", "Ge -2.21 -0.16 -1.29", "O 2.31 0.61 -0.02", "O 0.36 -0.91 2.15", "O -0.23 2.06 1.37"]}, "Bader_charges_and_volumes_in_HSE06": "N -1.15 e and 19.6 Å³; Hf +2.66 e and 12.5 Å³", "elastic_dipole_eV": {"HSE06": [6.8, 3.0, 4.7, 0.3, -0.9, -2.3], "DD-r²SCAN": [6.7, 2.6, 4.5, 0.3, -1.1, -2.3], "r²SCAN": [6.2, 2.5, 4.0, 0.3, -1.3, -2.0]}, "relaxation_volume_Å3": {"HSE06": 21.0, "DD-r²SCAN": 19.2, "r²SCAN": 17.3}, "slopes_of_the_formation_energy": {"meV_per_%_of_biaxial_strain": {"(0 0 1)": {"HSE06": -76, "DD-r²SCAN": -74, "r²SCAN": -69}}, "meV_per_%_of_strain_under_uniaxial_stress": {"[1 0 0]": {"HSE06": -53, "DD-r²SCAN": -53, "r²SCAN": -48}, "[1 1 0]": {"HSE06": 9, "DD-r²SCAN": 13, "r²SCAN": 12}, "[0 1 0]": {"HSE06": -42, "DD-r²SCAN": -40, "r²SCAN": -35}}}}, {"charge": -1, "net_spin_μB": 0, "structure_in_HSE06": {"point_group_within_0.1_Å": "1", "in_words": "One Hf has 1 N at 1.92 Å and 3 O at 1.97 Å, and lies 0.17 Å from a site of Ge, which in the perfect crystal has 4 neighbours at a mean 1.74 Å. One N has 1 Ge at 1.73 Å and 1 Hf at 1.92 Å, and lies 0.32 Å from a site of O, which in the perfect crystal has 2 neighbours at a mean 1.74 Å. The host's other largest moves are O by 0.36 Å.", "nearest_atoms_Å": ["Hf 0.34 -0.88 -0.25", "N -0.32 0.84 0.28", "Ge -1.36 1.12 1.63", "O -0.72 -1.64 -1.72", "O 2.18 -0.66 -0.93", "O 0.20 -2.14 1.26"]}, "Bader_charges_and_volumes_in_HSE06": "Hf +2.59 e and 12.6 Å³; N -1.63 e and 20.5 Å³", "elastic_dipole_eV": {"HSE06": [7.5, 2.9, 4.9, 0.7, -0.8, -2.2], "DD-r²SCAN": [7.3, 2.5, 4.6, 0.8, -0.9, -2.2], "r²SCAN": [6.8, 2.3, 4.2, 0.7, -1.0, -1.9]}, "relaxation_volume_Å3": {"HSE06": 22.1, "DD-r²SCAN": 20.2, "r²SCAN": 18.1}, "relaxation_volume_with_the_Fermi_level_at_the_conduction_band_Å3": {"HSE06": 13.1, "DD-r²SCAN": 12.0, "r²SCAN": 11.4}, "slopes_of_the_formation_energy": {"meV_per_%_of_biaxial_strain": {"(0 0 1)": {"HSE06": -82, "DD-r²SCAN": -80, "r²SCAN": -72}}, "meV_per_%_of_strain_under_uniaxial_stress": {"[1 0 0]": {"HSE06": -60, "DD-r²SCAN": -60, "r²SCAN": -54}, "[1 1 0]": {"HSE06": 9, "DD-r²SCAN": 13, "r²SCAN": 12}, "[0 1 0]": {"HSE06": -41, "DD-r²SCAN": -38, "r²SCAN": -31}}}}], "levels": [{"transition": "(+1/0)", "above_the_valence_band_eV": {"HSE06": 2.14, "DD-r²SCAN": 3.53, "r²SCAN": 1.31}, "growth_of_its_distance_from_the_valence_band_meV_per_GPa": {"HSE06": 55, "DD-r²SCAN": 45, "r²SCAN": 40}, "growth_of_its_distance_from_the_conduction_band_meV_per_GPa": {"HSE06": 1, "DD-r²SCAN": 6, "r²SCAN": 2}}, {"transition": "(0/-1)", "notes": ["These charges' lowest forms are different centres, on unlike sites, along unlike axes or with their parts exchanged. So this level and its shifts hold only if the defect can move from one to the other."], "above_the_valence_band_eV": {"HSE06": 3.62, "DD-r²SCAN": 5.05, "r²SCAN": 2.72}, "growth_of_its_distance_from_the_valence_band_meV_per_GPa": {"HSE06": 7, "DD-r²SCAN": 6, "r²SCAN": 5}, "growth_of_its_distance_from_the_conduction_band_meV_per_GPa": {"HSE06": 49, "DD-r²SCAN": 45, "r²SCAN": 37}}], "agreement_of_the_methods": "Each of the defect's volumes and slopes has 3 methods. Of the 21 that aren't close to zero, they agree on every sign, and their range is a median 16% of the largest size. They agree on the order of the charges' volumes.", "series_in_HSE06": {"hydrostatic_pressure": {"volume_change_%": [-1.5, 0.0, 1.5], "pressure_GPa": [0.57, 0.0, -0.55], "band_gap_eV": [5.543, 5.513, 5.48], "charge_+1": {"change_in_formation_energy_meV": [43, 0, -43], "the_same_at_the_conduction_band_meV": [73, 0, -76], "mean_distance_from_N_to_its_1_nearest_Ge_Å": [1.908, 1.912, 1.916], "mean_distance_from_Hf_to_its_3_nearest_O_Å": [1.915, 1.915, 1.915]}, "charge_0": {"change_in_formation_energy_meV": [73, 0, -75], "mean_distance_from_N_to_its_1_nearest_Ge_Å": [1.797, 1.797, 1.798], "mean_distance_from_Hf_to_its_3_nearest_O_Å": [1.93, 1.93, 1.93]}, "charge_-1": {"change_in_formation_energy_meV": [76, 0, -79], "mean_distance_from_Hf_to_its_1_nearest_N_Å": [1.917, 1.916, 1.915], "mean_distance_from_N_to_its_1_nearest_Ge_Å": [1.725, 1.725, 1.725]}, "(+1/0)_above_the_valence_band_eV": [2.164, 2.135, 2.103], "(0/-1)_between_different_centres_above_the_valence_band_eV": [3.626, 3.623, 3.619]}, "biaxial_strain_on_(0 0 1)": {"strain_%": [-2.0, -1.0, 0.0, 1.0, 2.0], "stress_GPa": [-1.51, -0.73, 0.0, 0.7, 1.36], "volume_change_per_unit_strain": 1.55, "band_gap_eV": [5.557, 5.546, 5.513, 5.474, 5.432], "rise_of_the_valence_top_beyond_its_mean_slope_meV": [26, 3, 0, 0, 0], "charge_+1": {"change_in_formation_energy_meV": [107, 45, 0, -44, -90], "the_same_at_the_conduction_band_meV": [151, 78, 0, -84, -171], "mean_distance_from_N_to_its_1_nearest_Ge_Å": [1.906, 1.909, 1.912, 1.915, 1.918], "mean_distance_from_Hf_to_its_3_nearest_O_Å": [1.916, 1.915, 1.915, 1.915, 1.915]}, "charge_0": {"change_in_formation_energy_meV": [149, 76, 0, -78, -158], "mean_distance_from_N_to_its_1_nearest_Ge_Å": [1.797, 1.797, 1.797, 1.798, 1.798], "mean_distance_from_Hf_to_its_3_nearest_O_Å": [1.93, 1.93, 1.93, 1.93, 1.931]}, "charge_-1": {"change_in_formation_energy_meV": [130, 78, 0, -85, -175], "mean_distance_from_Hf_to_its_1_nearest_N_Å": [1.918, 1.917, 1.916, 1.915, 1.914], "mean_distance_from_N_to_its_1_nearest_Ge_Å": [1.728, 1.726, 1.725, 1.724, 1.723]}, "(+1/0)_above_the_valence_band_eV": [2.177, 2.166, 2.135, 2.101, 2.067], "(0/-1)_between_different_centres_above_the_valence_band_eV": [3.604, 3.625, 3.623, 3.616, 3.607]}, "uniaxial_stress_along_[1 0 0]_unless_another_is_named": {"strain_%": [-1.0, 0.0, 1.0], "stress_GPa": [-0.52, 0.0, 0.54], "volume_change_per_unit_strain": 0.58, "band_gap_eV": [5.525, 5.513, 5.498], "charge_+1": {"direction": ["[1 1 0]", null, "[0 1 0]"], "change_in_formation_energy_meV": [-42, 0, -72], "the_same_at_the_conduction_band_meV": [-30, 0, -87], "mean_distance_from_N_to_its_1_nearest_Ge_Å": [1.911, 1.912, 1.912], "mean_distance_from_Hf_to_its_3_nearest_O_Å": [1.916, 1.915, 1.916]}, "charge_0": {"direction": ["[1 1 0]", null, "[1 0 0]"], "change_in_formation_energy_meV": [-9, 0, -55], "mean_distance_from_N_to_its_1_nearest_Ge_Å": [1.797, 1.797, 1.797], "mean_distance_from_Hf_to_its_3_nearest_O_Å": [1.931, 1.93, 1.93]}, "charge_-1": {"direction": ["[1 1 0]", null, "[1 0 0]"], "change_in_formation_energy_meV": [-9, 0, -62], "mean_distance_from_Hf_to_its_1_nearest_N_Å": [1.917, 1.916, 1.916], "mean_distance_from_N_to_its_1_nearest_Ge_Å": [1.725, 1.725, 1.725]}, "(+1/0)_above_the_valence_band_eV": [2.168, 2.135, 2.152], "(0/-1)_between_different_centres_above_the_valence_band_eV": [3.623, 3.623, 3.616]}}, "run_times": ["HSE06 relaxation and search for lower states of the perfect supercell, in the DFT code (126 atoms): 28 s on one H200.", "HSE06 relaxation and search for lower states, in the DFT code, 3 runs (126 atoms): 28 to 55 s each on one H100.", "HSE06 relaxations and searches for lower states under strain of the perfect supercell, in the DFT code, 5 runs (126 atoms): 38 to 70 s each on one H200.", "HSE06 relaxations and searches for lower states under strain, in the DFT code, 3 runs (126 atoms): 158 to 214 s each on one H100.", "DD-r²SCAN relaxation and search for lower states of the perfect supercell, in the DFT code (126 atoms): 34 s on one H200.", "DD-r²SCAN relaxation and search for lower states, in the DFT code, 3 runs (126 atoms): 44 to 68 s each on one H100.", "r²SCAN relaxation and search for lower states of the perfect supercell, in the DFT code (126 atoms): 163 s on 8 vCPUs (AMD EPYC).", "r²SCAN relaxation and search for lower states, in the DFT code, 3 runs (126 atoms): 202 to 272 s each on 8 vCPUs (AMD EPYC 9755)."]}